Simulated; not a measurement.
{"formula": "Na3CmCl6", "space_group": "R3", "property": "magnetic ordering temperature, exchange couplings and magnons", "method": {"name": "r²SCAN+rVV10 fit to collinear orders' energies, with a classical Monte Carlo", "program": "The DFT code and UppASD 6.0.2", "known_error": "Our tests had too few crystals with such spins to give its error."}, "notes": ["These values belong to the calculated collinear order, which may well not be the real one, and another order would have others.", "The couplings are from the energies of collinear orders, with the relaxed crystal held. 10 runs were made, in cells of up to 40 atoms. The k-meshes have 12 to 25 points.", "The remaining notes are on the crystal's structure and ground state.", "Nearly all the compounds of Cm from which the hull is built are copies of like elements' compounds, so a missing competing phase is likelier than usual.", "The gap of a halide in r²SCAN+rVV10 is typically 25 to 35% too narrow, by our tests.", "With spin–orbit coupling a gap in r²SCAN+rVV10 is usually too narrow, so it needn't be nearer the real one than the gap without.", "r²SCAN+rVV10 can choose the wrong magnetic order, or give one to a crystal that really has none."], "caution": "Some of these results are doubtful; see the notes after them.", "structure": {"cell": {"a": 6.941, "c": 18.695}, "sites": [["Na", "3a", 0, 0, 0], ["Na", "3a", 0, 0, 0.1994], ["Na", "3a", 0, 0, 0.4956], ["Cm", "3a", 0, 0, 0.6939], ["Cl", "9b", 0.0306, 0.351, 0.7659], ["Cl", "9b", 0.0316, 0.6663, 0.267]], "relaxed_in": "r²SCAN+rVV10", "starting_structure": "a guess, made by putting other elements into another crystal's structure, with its cell estimated from like compounds, by learned potentials and a fit to DFT's volumes"}, "values": {"curie_temperature_K": null}, "ground_state": {"method": "r²SCAN+rVV10", "program": "dft", "energy_above_hull_meV_per_atom": 31, "magnetic_order": "ferromagnetic", "kind_of_order_is_decided_in_this_method": false}, "notes_on_the_results": {"notes": ["Because of the f moments of Cm, none of the figures below is given as a value.", "They are fitted to E = −Σ J e·e over pairs of unit vectors, so a positive J favours parallel spins. There are 2 couplings, out to 7.4 Å, which take in those of longer bonds. The fit misses the energies by 0.00 meV per spin, where those energies span 0.03 meV per spin. The spins are Cm 7.0 μB, by the orders' net moments. Spin–orbit coupling is left out, and the functional describes the f moments of Cm badly, so what follows may be far from the truth.", "No coupling reaches 0.01 meV, so its spins are as good as free, and there are no values.", "The remaining notes are on the crystal's structure and ground state.", "The magnetic order is undecided, since the lowest states are too close to rank with confidence.", "The gap depends on the order: in r²SCAN+rVV10 and on the same k-points, another state, with opposed spins and no net moment, has a gap that is 0.08 eV wider."]}, "run_times": {"this_property": ["r²SCAN+rVV10 single point, 10 runs (spin-polarised): from 18 s (20 atoms, 25 k-points) to 3.7 min (40 atoms, 12 k-points) on 16 vCPUs, summing to 16 min."]}}